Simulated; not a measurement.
{"material": "I4/mcm TlSe(211) on R-3m CuRhO₂(01-12)", "family": "junctions of semiconductors and insulators", "design": {"substrate": "CuRhO2", "film": "TlSe", "fit": 1}, "method": "One abrupt interface between two stoichiometric slabs in vacuum, at 0 K, with the film strained to the substrate. Indices are on the axes of each space group's standard setting. Each crystal was relaxed beforehand in r²SCAN+rVV10 in VASP. The learned potential PET-MAD ranked its faces and endings, and with D3 chose the arrangement, and but for magnetic metals and some other magnets set the film's thinning and inner displacements and each slab's far face, which DFT holds as they are. r²SCAN+rVV10 in our DFT code (PAW, 480 eV, dipole correction) relaxed up to 6 Å on each side of the interface, and the same atoms of each slab alone, for up to three pairs of endings. The values are those of the pair with the highest work of separation less the cost of its two cuts, which is the potential's less what the bare slabs gain in DFT. Band edges are those of the unstrained bulk crystals in HSE06, plus any spin–orbit shift from r²SCAN in VASP, lined up by the atoms' potentials in each slab's middle, and followed to the interface along any field there.", "check_against_measurements": {"summary": "The valence offsets were compared with published measurements on 103 pairs, whatever face was measured, and the conduction offsets on 40, many of them derived from measured gaps. They were 0.91 and 0.93 eV off (root mean square). Half of the valence offsets were within 0.38 eV, but 19 missed by over 1 eV, and the worst by 3.9 eV. Sorted afterwards, those with a face that is said to be made neutral by a partly filled plane, or with a warning of a field, did no better than predicting no change, and those with a gap of over 6 eV were about 1.2 eV off. The work and the dipole are unchecked. About a fifth of the library was added after this comparison: most of its magnets, ordered alloys and semimetals, every crystal of over 24 atoms, and those with Pr, Nd or a noble gas.", "properties": {"valence offset": {"bar": "missed, with a mean error in a change of 0.92 eV, against a bar of 0.35 and 1.76 for predicting no change", "least_change_taken_as_resolved": "0.95 eV"}, "conduction offset": {"bar": "missed, with a mean error in a change of 0.70 eV, against a bar of 0.35 and 1.42 for predicting no change", "least_change_taken_as_resolved": "0.95 eV"}}}, "known_limit": "Our DFT code often warns that a k-mesh, which is shifted off Γ, lacks the crystal's symmetry. For 107 bulk crystals with that warning, the HSE06 gaps were within 0.1 eV of VASP's. Its effect on the slabs is untested.", "warnings": ["Spin–orbit coupling may close or invert TlSe's gap, which these edges don't allow for, so they may be out by a few tenths of an eV.", "Nothing tests how far the two crystals would react in time, or whether this interface could be grown. Other faces, endings or oxygen contents can give very different values."], "caution": "Some of these results are doubtful; see the notes after them.", "substrate": {"formula": "CuRhO2", "space_group": "R-3m", "lattice_lengths_A": [3.072, 3.072, 17.074], "face": "(01-12)", "cells_in_the_ending": 1, "outer_planes_before_relaxing": "O, CuRh at 0.5 Å, O at 1.1 Å, O at 2.5 Å", "on_the_relaxed_bare_face": "each element's outermost atom lies at a depth of 0.0 Å for O, 0.5 Å for Rh and 0.6 Å for Cu", "hse06_gap_eV": 2.29, "r2scan_rvv10_gap_without_spin_orbit_coupling_eV": 1.0, "spin_orbit_coupling_included": true, "bare_ionisation_energy_eV": 5.81, "bare_electron_affinity_eV": 3.52}, "film": {"formula": "TlSe", "space_group": "I4/mcm", "lattice_lengths_A": [8.043, 8.043, 7.039], "face": "(211)", "cells_in_the_ending": 1, "outer_planes_before_relaxing": "Tl₂Se, Se₂ at 0.8 Å, Tl₂Se at 1.5 Å", "on_the_relaxed_bare_face": "each element's outermost atom lies at a depth of 0.0 Å for Tl and 0.1 Å for Se", "note": "The lattice lengths are the unstrained crystal's, and the bare levels the strained film's.", "hse06_gap_eV": 0.52, "r2scan_rvv10_gap_without_spin_orbit_coupling_eV": 0.17, "spin_orbit_coupling_included": true, "bare_ionisation_energy_eV": 4.94, "bare_electron_affinity_eV": 4.42}, "fit": "1 cell of TlSe(211) on 4 of CuRhO₂(01-12), with [1-1-1] along [20-2-1], in 73.3 Å² and 200 atoms; the film is strained by +2.8% and +0.2% in the plane and −1.0% along its normal", "values": {"valence_offset_eV": 0.4, "conduction_offset_eV": -1.37, "work_of_separation_J_per_m2": 1.4, "shortest_distance_across_A": 2.39, "interface_dipole_eV": -0.47, "alignment": "straddling (type I), with the lower conduction edge in TlSe and the higher valence edge in TlSe"}, "standard_errors": {"valence_offset_eV": 0.2, "conduction_offset_eV": 0.2, "interface_dipole_eV": 0.2}, "definitions": {"valence_offset_eV": "The film's valence edge less the substrate's.", "conduction_offset_eV": "The film's conduction edge less the substrate's.", "work_of_separation_J_per_m2": "The energy to part the interface into two relaxed slabs, with the film still strained.", "shortest_distance_across_A": "The shortest distance between an atom of the substrate and one of the film.", "interface_dipole_eV": "How far joining raises the film's levels against the substrate's, from where a common vacuum level puts them.", "standard_errors": "Rough allowances for tied endings, a field in a slab, charge in r²SCAN's bands or a semimetal's gap on the k-mesh. They aren't statistical, and leave out the method's own error."}, "search": ["the learned potential PET-MAD, with D3's dispersion, relaxed 32 placings, and has a work of separation of 1.45 J/m² for this one", "CuRhO₂ ends, before relaxing and in one cell of its face, in O, CuRh at 0.5 Å, O at 1.1 Å, O at 2.5 Å", "TlSe ends, before relaxing and in one cell of its face, in Tl₂Se, Se₂ at 0.8 Å, Tl₂Se at 1.5 Å"], "other_endings": [], "bonding": "shortest distance across 2.39 Å (Se–Rh, the film's atom first); contacts within 1.17 times their covalent radii and 0.7 Å of both atoms' shortest: Se–Rh 4.1 per nm² at 2.39–2.41 Å, Tl–O 1.4 per nm² at 2.45 Å, Tl–Rh 1.4 per nm² at 2.64 Å, Se–Cu 1.4 per nm² at 2.82 Å, Tl–Cu 2.7 per nm² at 3.09–3.18 Å", "structure": {"cell_A": [[3.072, 5.961, 0.0], [-9.216, 5.961, 0.0], [0.0, 0.0, 57.6]], "symbols": "O Cu Rh O O Cu Rh O O Cu Rh O O Cu Rh O O Cu Rh O O Cu Rh O O Cu Rh O O Cu Rh O O Cu Rh O O Cu Rh O O Cu Rh O O Cu Rh O O Cu Rh O O Cu Rh O O Cu Rh O O Cu Rh O O Cu Rh O O Cu Rh O O Cu Rh O O Cu Rh O O Cu Rh O O Cu Rh O O Cu Rh O O Cu Rh O O Cu Rh O O Cu Rh O O Cu Rh O O Cu Rh O O Cu Rh O O Cu Rh O O Cu Rh O O Cu Rh O O Cu Rh O O Cu Rh O O Cu Rh O O Cu Rh O Tl Tl Se Se Se Se Tl Tl Tl Tl Se Se Se Se Tl Tl Tl Tl Se Se Se Se Tl Tl Tl Tl Se Se Se Se Tl Tl Tl Tl Se Se Se Se Tl Tl Tl Tl Se Se Se Se Tl Tl Tl Tl Se Se Se Se Tl Tl", "substrate_atoms": 144, "positions_from_the_learned_potential_A": [[-6.15, 7.3, 7.22], [-6.15, 11.59, 7.88], [-4.61, 8.48, 7.69], [-6.15, 9.79, 8.21], [-4.61, 8.12, 9.66], [-4.61, 6.34, 10.12], [-6.14, 9.35, 10.21], [-4.61, 10.58, 10.76], [-6.14, 8.92, 12.22], [-6.14, 7.17, 12.76], [-4.61, 10.15, 12.76], [-6.14, 11.39, 13.31], [-4.61, 9.71, 14.76], [-4.61, 7.97, 15.3], [-6.14, 10.95, 15.3], [-4.61, 6.22, 15.85], [-6.14, 10.5, 17.3], [-6.14, 8.76, 17.84], [-7.68, 5.78, 17.84], [-6.14, 7.01, 18.39], [-7.68, 5.33, 19.84], [-4.61, 9.55, 20.38], [-6.14, 6.57, 20.38], [-4.61, 7.8, 20.93], [-3.07, 6.12, 22.38], [-6.14, 10.34, 22.92], [-4.61, 7.36, 22.92], [-6.14, 8.59, 23.47], [-4.61, 6.92, 24.91], [-7.69, 5.18, 25.48], [-6.15, 8.15, 25.46], [-4.62, 9.38, 25.98], [-3.07, 7.63, 27.4], [-6.14, 5.86, 27.7], [-4.59, 8.88, 28.01], [-6.09, 10.12, 28.44], [-3.08, 7.3, 7.22], [-6.15, 5.63, 7.88], [-1.54, 8.48, 7.69], [-3.08, 9.79, 8.21], [-1.54, 8.12, 9.66], [-1.53, 6.34, 10.12], [-3.07, 9.35, 10.21], [-4.61, 4.62, 10.76], [-3.07, 8.92, 12.22], [-3.07, 7.17, 12.76], [-4.61, 4.19, 12.76], [-6.14, 5.43, 13.31], [-4.61, 3.75, 14.76], [-1.54, 7.97, 15.3], [-6.14, 4.98, 15.3], [-1.54, 6.22, 15.85], [-6.14, 4.54, 17.3], [-3.07, 8.76, 17.84], [-4.61, 5.78, 17.84], [-3.07, 7.01, 18.39], [-4.61, 5.33, 19.84], [-4.61, 3.59, 20.38], [-3.07, 6.57, 20.38], [-1.54, 7.8, 20.93], [-0.0, 6.12, 22.38], [-6.14, 4.38, 22.92], [-1.54, 7.36, 22.92], [-3.07, 8.59, 23.47], [-1.53, 6.91, 24.91], [-4.59, 5.18, 25.48], [-3.07, 8.15, 25.45], [-4.6, 3.42, 26.0], [-0.01, 7.64, 27.44], [-3.06, 5.82, 27.68], [-1.56, 8.86, 28.02], [-6.15, 4.19, 28.41], [-0.0, 1.34, 7.22], [-0.0, 5.63, 7.88], [-7.68, 8.48, 7.69], [-0.0, 3.83, 8.21], [-7.68, 8.12, 9.66], [-7.68, 6.34, 10.12], [-0.0, 3.39, 10.21], [1.54, 4.62, 10.76], [0.0, 2.96, 12.22], [0.0, 1.21, 12.76], [1.54, 4.19, 12.76], [0.0, 5.43, 13.31], [1.54, 3.75, 14.76], [-7.68, 7.97, 15.3], [0.0, 4.98, 15.3], [-7.68, 6.22, 15.85], [0.0, 4.54, 17.3], [0.0, 2.8, 17.84], [1.54, 5.78, 17.84], [0.0, 1.05, 18.39], [1.54, 5.33, 19.84], [1.54, 3.59, 20.38], [0.0, 0.61, 20.38], [-7.68, 7.8, 20.93], [-6.14, 6.12, 22.38], [0.0, 4.38, 22.92], [-7.68, 7.36, 22.92], [0.0, 2.63, 23.47], [-7.68, 6.91, 24.91], [1.54, 5.18, 25.51], [-0.0, 2.19, 25.47], [1.53, 3.42, 26.01], [-6.14, 7.67, 27.43], [-6.12, 11.82, 27.79], [-7.67, 8.93, 28.04], [-0.02, 4.17, 28.51], [-0.0, 7.3, 7.22], [-3.08, 5.63, 7.88], [-1.54, 2.52, 7.69], [-3.08, 3.83, 8.21], [-1.54, 2.16, 9.66], [1.54, 6.34, 10.12], [-3.07, 3.39, 10.21], [-1.54, 4.62, 10.76], [-3.07, 2.96, 12.22], [0.0, 7.17, 12.76], [-1.54, 4.19, 12.76], [-3.07, 5.43, 13.31], [-1.54, 3.75, 14.76], [-1.54, 2.0, 15.3], [-3.07, 4.98, 15.3], [1.54, 6.22, 15.85], [-3.07, 4.54, 17.3], [-3.07, 2.8, 17.84], [-1.54, 5.78, 17.84], [0.0, 7.01, 18.39], [-1.54, 5.33, 19.84], [-1.54, 3.59, 20.38], [0.0, 6.57, 20.38], [-1.54, 1.84, 20.93], [-0.0, 0.16, 22.38], [-3.07, 4.38, 22.92], [-1.54, 1.4, 22.92], [-3.07, 2.63, 23.47], [1.54, 6.91, 24.92], [-1.52, 5.17, 25.5], [-3.07, 2.19, 25.47], [-1.53, 3.42, 26.02], [0.0, 1.71, 27.46], [-0.03, 5.83, 27.77], [-1.55, 2.92, 28.07], [-3.11, 4.17, 28.45], [-7.02, 9.0, 50.38], [-2.3, 5.47, 49.84], [-4.06, 3.56, 50.28], [-8.25, 5.57, 49.82], [0.22, 5.52, 49.84], [-4.04, 7.41, 49.21], [-1.04, 2.03, 48.95], [-5.69, 5.29, 49.09], [-1.07, 7.95, 47.4], [-5.61, 10.76, 47.26], [-7.21, 8.59, 47.13], [-2.1, 4.6, 46.71], [-6.15, 4.56, 46.48], [1.99, 6.55, 46.01], [-4.17, 7.32, 45.78], [0.42, 4.37, 45.79], [-7.35, 6.86, 44.22], [-2.73, 3.86, 44.21], [-1.27, 7.67, 43.99], [-5.36, 9.61, 43.56], [-0.2, 3.63, 43.28], [-4.3, 5.58, 42.85], [1.79, 6.37, 42.61], [-2.84, 9.39, 42.62], [-1.39, 5.92, 41.05], [-5.99, 8.87, 41.04], [-7.6, 6.72, 40.82], [-2.48, 2.7, 40.38], [-3.46, 8.65, 40.1], [1.66, 4.63, 39.67], [-4.55, 5.43, 39.44], [0.05, 2.48, 39.45], [-4.66, 10.93, 37.88], [-0.04, 7.93, 37.87], [-1.65, 5.78, 37.64], [-5.74, 7.72, 37.21], [-0.58, 1.74, 36.93], [-4.68, 3.68, 36.5], [1.41, 4.48, 36.27], [-3.22, 7.5, 36.28], [-1.83, 4.08, 34.85], [-6.29, 6.96, 34.67], [-4.8, 10.79, 34.25], [0.1, 6.83, 34.01], [-3.74, 6.73, 33.74], [1.28, 2.79, 33.29], [-4.97, 3.25, 33.31], [-0.48, 0.62, 33.34], [-6.98, 5.01, 30.76], [-0.45, 5.26, 31.34], [-1.8, 2.27, 30.37], [-4.38, 8.11, 30.29], [2.37, 6.13, 30.57], [-1.81, 8.0, 30.26], [-7.55, 8.42, 30.59], [-3.65, 5.13, 30.72]], "relaxed_positions_A": [[-6.15, 7.3, 7.22], [-6.15, 11.59, 7.88], [-4.61, 8.48, 7.69], [-6.15, 9.79, 8.21], [-4.61, 8.12, 9.66], [-4.61, 6.34, 10.12], [-6.14, 9.35, 10.21], [-4.61, 10.58, 10.76], [-6.14, 8.92, 12.22], [-6.14, 7.17, 12.76], [-4.61, 10.15, 12.76], [-6.14, 11.39, 13.31], [-4.61, 9.71, 14.76], [-4.61, 7.97, 15.3], [-6.14, 10.95, 15.3], [-4.61, 6.22, 15.85], [-6.14, 10.5, 17.3], [-6.14, 8.76, 17.84], [-7.68, 5.78, 17.84], [-6.14, 7.01, 18.39], [-7.68, 5.33, 19.84], [-4.61, 9.55, 20.38], [-6.14, 6.57, 20.38], [-4.61, 7.8, 20.93], [-3.07, 6.12, 22.38], [-6.14, 10.34, 22.92], [-4.61, 7.36, 22.92], [-6.14, 8.59, 23.47], [-4.61, 6.91, 24.91], [-7.7, 5.17, 25.48], [-6.15, 8.14, 25.46], [-4.62, 9.38, 26.0], [-3.07, 7.62, 27.39], [-6.15, 5.84, 27.7], [-4.6, 8.86, 28.01], [-6.1, 10.11, 28.43], [-3.08, 7.3, 7.22], [-6.15, 5.63, 7.88], [-1.54, 8.48, 7.69], [-3.08, 9.79, 8.21], [-1.54, 8.12, 9.66], [-1.53, 6.34, 10.12], [-3.07, 9.35, 10.21], [-4.61, 4.62, 10.76], [-3.07, 8.92, 12.22], [-3.07, 7.17, 12.76], [-4.61, 4.19, 12.76], [-6.14, 5.43, 13.31], [-4.61, 3.75, 14.76], [-1.54, 7.97, 15.3], [-6.14, 4.98, 15.3], [-1.54, 6.22, 15.85], [-6.14, 4.54, 17.3], [-3.07, 8.76, 17.84], [-4.61, 5.78, 17.84], [-3.07, 7.01, 18.39], [-4.61, 5.33, 19.84], [-4.61, 3.59, 20.38], [-3.07, 6.57, 20.38], [-1.54, 7.8, 20.93], [0.0, 6.12, 22.38], [-6.14, 4.38, 22.92], [-1.54, 7.36, 22.92], [-3.07, 8.59, 23.47], [-1.53, 6.91, 24.91], [-4.6, 5.17, 25.48], [-3.07, 8.15, 25.45], [-4.6, 3.42, 26.01], [-0.01, 7.63, 27.44], [-3.07, 5.81, 27.68], [-1.57, 8.84, 28.03], [-6.15, 4.17, 28.42], [-0.0, 1.34, 7.22], [-0.0, 5.63, 7.88], [-7.68, 8.48, 7.69], [-0.0, 3.83, 8.21], [-7.68, 8.12, 9.66], [-7.68, 6.34, 10.12], [-0.0, 3.39, 10.21], [1.54, 4.62, 10.76], [0.0, 2.96, 12.22], [0.0, 1.21, 12.76], [1.54, 4.19, 12.76], [0.0, 5.43, 13.31], [1.54, 3.75, 14.76], [-7.68, 7.97, 15.3], [0.0, 4.98, 15.3], [-7.68, 6.22, 15.85], [0.0, 4.54, 17.3], [0.0, 2.8, 17.84], [1.54, 5.78, 17.84], [0.0, 1.05, 18.39], [1.54, 5.33, 19.84], [1.54, 3.59, 20.38], [0.0, 0.61, 20.38], [-7.68, 7.8, 20.93], [-6.14, 6.12, 22.38], [0.0, 4.38, 22.92], [-7.68, 7.36, 22.92], [0.0, 2.63, 23.47], [-7.69, 6.91, 24.91], [1.53, 5.18, 25.53], [-0.01, 2.19, 25.48], [1.53, 3.41, 26.03], [-6.15, 7.64, 27.42], [-6.13, 11.8, 27.77], [-7.67, 8.91, 28.02], [-0.01, 4.17, 28.5], [-0.0, 7.3, 7.22], [-3.08, 5.63, 7.88], [-1.54, 2.52, 7.69], [-3.08, 3.83, 8.21], [-1.54, 2.16, 9.66], [1.54, 6.34, 10.12], [-3.07, 3.39, 10.21], [-1.54, 4.62, 10.76], [-3.07, 2.96, 12.22], [0.0, 7.17, 12.76], [-1.54, 4.19, 12.76], [-3.07, 5.43, 13.31], [-1.54, 3.75, 14.76], [-1.54, 2.0, 15.3], [-3.07, 4.98, 15.3], [1.54, 6.22, 15.85], [-3.07, 4.54, 17.3], [-3.07, 2.8, 17.84], [-1.54, 5.78, 17.84], [0.0, 7.01, 18.39], [-1.54, 5.33, 19.84], [-1.54, 3.59, 20.38], [0.0, 6.57, 20.38], [-1.54, 1.84, 20.93], [0.0, 0.16, 22.38], [-3.07, 4.38, 22.92], [-1.54, 1.4, 22.92], [-3.07, 2.63, 23.47], [1.54, 6.91, 24.92], [-1.53, 5.17, 25.5], [-3.07, 2.18, 25.47], [-1.54, 3.42, 26.04], [-0.01, 1.69, 27.45], [-0.02, 5.82, 27.78], [-1.54, 2.91, 28.07], [-3.11, 4.16, 28.44], [-7.02, 9.0, 50.36], [-2.3, 5.48, 49.82], [-4.06, 3.56, 50.26], [-8.25, 5.57, 49.81], [0.22, 5.52, 49.83], [-4.04, 7.42, 49.19], [-1.04, 2.03, 48.93], [-5.69, 5.29, 49.07], [-1.07, 7.95, 47.38], [-5.61, 10.76, 47.24], [-7.21, 8.59, 47.11], [-2.1, 4.61, 46.69], [-6.15, 4.56, 46.47], [1.99, 6.55, 46.0], [-4.17, 7.32, 45.76], [0.43, 4.37, 45.78], [-7.35, 6.86, 44.2], [-2.73, 3.86, 44.19], [-1.27, 7.67, 43.97], [-5.36, 9.61, 43.54], [-0.2, 3.63, 43.26], [-4.3, 5.58, 42.83], [1.79, 6.37, 42.59], [-2.84, 9.39, 42.6], [-1.39, 5.92, 41.03], [-5.99, 8.87, 41.02], [-7.6, 6.72, 40.8], [-2.48, 2.7, 40.37], [-3.46, 8.65, 40.09], [1.66, 4.63, 39.66], [-4.55, 5.43, 39.42], [0.05, 2.48, 39.43], [-4.66, 10.93, 37.86], [-0.04, 7.93, 37.85], [-1.65, 5.78, 37.63], [-5.74, 7.72, 37.2], [-0.58, 1.74, 36.92], [-4.68, 3.69, 36.48], [1.41, 4.48, 36.25], [-3.22, 7.5, 36.26], [-1.84, 4.02, 34.76], [-6.29, 6.92, 34.66], [-4.8, 10.75, 34.35], [0.14, 6.82, 34.1], [-3.75, 6.68, 33.75], [1.27, 2.76, 33.35], [-5.01, 3.21, 33.25], [-0.47, 0.52, 33.27], [-6.89, 5.0, 30.68], [-0.38, 5.28, 31.27], [-1.71, 2.26, 30.37], [-4.39, 8.08, 30.29], [2.46, 6.08, 30.51], [-1.85, 7.98, 30.27], [-7.58, 8.43, 30.62], [-3.57, 5.11, 30.64]], "largest_force_eV_per_A": 0.048}, "notes_on_the_results": {"warnings": ["The slab of CuRhO₂ carries a field, by which its levels are put 0.16 eV higher at the interface than in its middle. The values are less sure for that.", "In r²SCAN's narrower gaps the two crystals' bands overlap, so charge that passes between them may make the offsets too small.", "The joined cell has rearranged, moving an atom of Se in TlSe by 2.9 Å, and another search could end elsewhere."]}, "run_times": ["structure search with the learned potential PET-MAD and D3 (200 atoms): 268 s on 16 vCPUs (AMD EPYC).", "r²SCAN+rVV10 potentials and edges of a bulk crystal in our DFT code, 2 runs (4 to 8 atoms): 7 to 18 s each on 16 vCPUs (AMD EPYC, Intel Xeon).", "HSE06 band edges of a bulk crystal in our DFT code, 2 runs (4 to 8 atoms): 7 to 10 s each on 16 vCPUs (AMD EPYC).", "r²SCAN+rVV10 relaxation of a slab in our DFT code, 3 runs (56 to 200 atoms): 106 to 759 s each on 16 vCPUs (AMD EPYC, Intel Xeon).", "r²SCAN+rVV10 single point of a slab in our DFT code, 3 runs (56 to 200 atoms): 47 to 372 s each on 16 vCPUs (Intel Xeon)."]}